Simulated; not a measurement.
{"reaction": "RhH(CO)4 + SiH2 → Rh(SiH3)(CO)4", "what": "Insertion in the gas: SiH2 inserts into the Rh–H bond.", "about": "One reaction of two uncharged molecules in the gas. The first is a precursor for atomic layer or chemical vapour deposition, a fragment of one or the product of its earlier exchanges, and the other a co-reactant, etchant, by-product or radical that it may meet. Such reactions run where doses overlap, and are only analogues of those on a surface. The reaction was listed by rule, so the same pair may react faster in another way, and its molecules may never have been made. Each is taken as a monomer, though some, such as BH3 and many of Al's, dimerise. Formulas show which atoms are joined, and no multiple bonds.", "method": {"program": "PySCF 2.15.1, in Gaussian basis sets with density fitting. Elements beyond Kr have scalar-relativistic core potentials, and lighter ones no relativity.", "search": "The learned potential OrbMol-v2 searched each molecule's shapes, conformers and spins. It sought the path from random guesses with the bonds half made, and by drawing the free molecules together, and followed each saddle down on both sides. Isomers of one complex are taken to interconvert freely.", "structures": "The lowest few forms of each molecule and the lowest path's saddles were relaxed in ωB97X-D3(BJ), in def2-TZVP with def2-SVP on C and H. So were that path's intermediates, and the reactants' complex and the deepest one where the potential binds them by over 34 kJ/mol, in one whole spin. That functional also gave the harmonic vibrations (by finite differences), the dipoles, the Mayer bond orders and the Hirshfeld charges, whose free atoms are spherical, spin-restricted Hartree–Fock ones.", "energies": "Single points on those structures in def2-TZVPD, with no counterpoise correction. ωB97M-V is the main method, and each molecule has the spin that is lowest in it. Open shells are unrestricted, and so is a singlet saddle, pair's complex or molecule with a partly filled d shell, where ωB97X-D3(BJ) finds that lower. Those states were tested for stability only in that functional, from which the others start. The d⁰ molecules of Cr, Ru and Os were tested too, unless a doubt says otherwise, but are taken as open shells only where all four functionals prefer that by 8 kJ/mol or more, since exact exchange favours it. Other singlet molecules are restricted and untested. r²SCAN has no exact exchange, and usually puts barriers too low. Spin–orbit coupling is left out, but for the levels of free O, OH and halogen atoms, which are from separate first-order PBE0 runs in our DFT code.", "CCSD(T)": "On restricted Hartree–Fock orbitals with a frozen core, in def2-TZVPP, plus MP2's change on going to def2-QZVPP. It isn't extrapolated to a complete basis. Transition metals' outer s and p shells, and the d shells of Ga to Br and In to I, are correlated in these valence bases with no counterpoise correction, which overbinds their saddles and complexes (by up to 26 kJ/mol, or 39%, in a few tests in MP2).", "thermal_terms": "Ideal gases at 1 bar, of rigid rotors with unscaled harmonic vibrations, each in one conformer. The entropy of modes under about 100 cm⁻¹ is damped by Grimme's formula. All the methods share these terms.", "rates": "Transition-state theory from the free reactants over each saddle, with Eckart's tunnelling. That is in series with their meeting, as hard spheres 5 Å across, and with the products' parting, by detailed balance with such a meeting (or for a single product, with its falling apart at kT/h). They're forward rates, in the limit of high pressure, with any complex in a steady state. An error of 10 kJ/mol changes one eightfold at 300 °C. The shared entropies' error can be tenfold too, and isn't in the spread."}, "known_errors": ["Against measurements on small molecules, ωB97M-V missed three of our five marks. Its reaction enthalpies are off by 7 kJ/mol on average (8%) in 27 cases with no transition metal, which passed, and by 20 (24%) in 14 with one, which missed. Its 16 rates of abstraction are off threefold on average, which passed. Its 12 other rates are off twentyfold, and their changes between like cases by 106%, which missed. The worst are its only two of transition metals: Ti(NMe2)4 with NH3 is ten million times too slow, for no known reason, and Fe(CO)4 with H2, which changes spin, 20,000 times too fast. Its 20 activation energies are off by 7 kJ/mol (42%), which missed. In that order CCSD(T), which lacks that Ti case, is off by 6%, 16%, elevenfold, eightfold and 21%. Four more cases have no calculated rate. Nearly all the rates are of silanes and germanes, and none is of Mo, W, Ru, Rh or Ir, nor of an exchange between centres, a silylation, an addition to an oxo or a transfer of O.", "In 47 random cases with a rate, most of them small, a separate search from other random starts gave one over ten times higher in 1 (2%), by 300,000 times, and over ten times lower in 2.", "DFT refines only the potential's lowest saddle for a stage, unless that fails. "], "molecules": {"RhH(CO)4": {"spin": "singlet", "reacting_bonds": ["Rh–H 1.58 Å, order 0.78"], "charges_e": ["Rh +0.16"], "dipole_D": 0.74, "symmetry_number": 3}, "SiH2": {"spin": "singlet", "dipole_D": 0.27, "symmetry_number": 2}, "Rh(SiH3)(CO)4": {"spin": "singlet", "reacting_bonds": ["Rh–Si 2.40 Å, order 0.79", "Si–H 1.49 Å, order 0.94"], "charges_e": ["Rh +0.15", "Si +0.13"], "dipole_D": 1.21, "symmetry_number": 3}}, "the_parted_bond_in_the_product": "Rh–H 3.25 Å, order 0.00", "reaction_enthalpy_at_298_K_kJ_mol": {"ωB97M-V": -263.0, "PW6B95-D3(BJ)": -275.0, "PBE0-D3(BJ)": -286.0, "r²SCAN-D4": -292.3, "CCSD(T)": -269.4, "range": "29.3 kJ/mol, 11% of their mean size", "signs": "agree"}, "of_which_zero_point_kJ_mol": 16.2, "reaction_entropy_at_298_K_J_mol_K": -157.8, "ωB97M-V_reaction_free_energy_at_1_bar_kJ_mol": {"100 °C": -203.6, "200 °C": -187.0, "300 °C": -170.5, "400 °C": -154.0}, "paths": [{"whole_spin": "singlet", "tries": 216, "path": "The lowest found. A lower one may exist.", "stages": [{"saddle_between": "the reactants' complex and an intermediate with both the old and the new bonds, by descents in DFT", "imaginary_mode_cm-1": "353i", "enthalpy_over_the_free_reactants_at_298_K_kJ_mol": {"ωB97M-V": -36.8, "PW6B95-D3(BJ)": -49.7, "PBE0-D3(BJ)": -55.5, "r²SCAN-D4": -56.4, "CCSD(T)": -38.4, "range": "19.6 kJ/mol, 41% of their mean size", "signs": "agree"}, "of_which_zero_point_kJ_mol": 6.2, "entropy_at_298_K_J_mol_K": -135.3, "parting": ["Rh–H 1.60 Å, order 0.71"], "forming": ["Rh–Si 2.81 Å, order 0.38", "Si–H 2.13 Å, order 0.14"], "charge_on_the_first_reactants_atoms_e": 0.31, "structure_Å": "Rh 0.00 0.00 0.00; C -0.72 -1.90 0.00; O -1.05 -2.98 -0.02; C 0.76 0.13 1.78; O 1.21 0.16 2.82; C -1.55 1.21 0.46; O -2.38 1.94 0.71; C -0.09 0.44 -1.89; O -0.18 0.61 -3.01; H 1.48 -0.47 -0.37; Si 2.35 1.47 -0.42; H 1.60 2.30 -1.45; H 1.93 2.33 0.77"}, {"saddle_between": "an intermediate with both the old and the new bonds and the product, by descents in DFT", "imaginary_mode_cm-1": "106i", "enthalpy_over_the_free_reactants_at_298_K_kJ_mol": {"ωB97M-V": -50.8, "PW6B95-D3(BJ)": -81.4, "PBE0-D3(BJ)": -89.5, "r²SCAN-D4": -99.5, "CCSD(T)": -59.4, "range": "48.7 kJ/mol, 64% of their mean size", "signs": "agree"}, "of_which_zero_point_kJ_mol": 4.4, "entropy_at_298_K_J_mol_K": -146.3, "parting": ["Rh–H 1.89 Å, order 0.36"], "forming": ["Rh–Si 2.85 Å, order 0.45", "Si–H 1.62 Å, order 0.56"], "charge_on_the_first_reactants_atoms_e": 0.22, "structure_Å": "Rh 0.00 0.00 0.00; C -1.38 1.37 0.41; O -2.15 2.17 0.64; C -0.41 -1.94 -0.05; O -0.66 -3.05 -0.08; C -0.18 0.27 -1.90; O -0.32 0.41 -3.02; C 0.65 0.00 1.82; O 1.02 -0.02 2.89; H 1.84 -0.07 -0.42; Si 2.42 1.45 -0.44; H 1.57 2.23 -1.41; H 2.09 2.07 0.89"}], "lowest_complexes_found": [{"what": "the reactants' complex", "enthalpy_over_the_free_reactants_at_298_K_kJ_mol": {"ωB97M-V": -54.9, "PW6B95-D3(BJ)": -70.8, "PBE0-D3(BJ)": -77.9, "r²SCAN-D4": -80.7, "range": "25.8 kJ/mol, 36% of their mean size", "signs": "agree"}, "entropy_at_298_K_J_mol_K": -142.0, "parting": ["Rh–H 1.57 Å, order 0.83"], "forming": ["Rh–Si 2.64 Å, order 0.49", "Si–H 2.96 Å, order 0.00"], "other_bonds_between_the_two": ["C–Si 2.55 Å, order 0.29"], "charge_on_the_first_reactants_atoms_e": 0.31}, {"what": "an intermediate with both the old and the new bonds", "enthalpy_over_the_free_reactants_at_298_K_kJ_mol": {"ωB97M-V": -48.1, "PW6B95-D3(BJ)": -77.9, "PBE0-D3(BJ)": -86.1, "r²SCAN-D4": -95.8, "range": "47.7 kJ/mol, 62% of their mean size", "signs": "agree"}, "entropy_at_298_K_J_mol_K": -131.7, "parting": ["Rh–H 1.87 Å, order 0.37"], "forming": ["Rh–Si 2.86 Å, order 0.44", "Si–H 1.63 Å, order 0.55"], "charge_on_the_first_reactants_atoms_e": 0.23}]}], "rates": {"°C": [100, 200, 300, 400], "log10_rate_constant_cm3_per_molecule_and_s": {"ωB97M-V": [-9.4, -9.6, -10.1, -10.5], "PW6B95-D3(BJ)": [-9.4, -9.3, -9.4, -9.6], "PBE0-D3(BJ)": [-9.4, -9.3, -9.3, -9.4], "r²SCAN-D4": [-9.4, -9.3, -9.3, -9.4], "CCSD(T)": [-9.4, -9.6, -9.9, -10.3], "range": [0.0, 0.3, 0.8, 1.1]}, "ωB97M-V_log10_chance_per_collision": [0.0, -0.3, -0.8, -1.2], "ωB97M-V_limited_at_300_°C_by": "a saddle", "ωB97M-V_tunnelling_factor_at_the_highest_saddle": [1.0, 1.0, 1.0, 1.0]}, "doubts": ["A single product has to lose its energy in collisions, so at a reactor's low pressure the rate can be far lower, or the product may fall apart in another way.", "Some of these results are doubtful; see the notes after them."], "notes_on_the_results": {"doubts": ["DFT didn't confirm the potential's lowest saddle for a stage of the singlet path, so the one given is from its next, which was up to 39 kJ/mol higher.", "Its highest saddle lies below the free reactants in electronic energy, where transition-state theory overstates the rate. No barrier was sought on the way into the complex before it."]}, "run_times": ["search over shapes, conformers and spins, with the learned potential OrbMol-v2, 3 runs (3 to 13 atoms): 13 to 70 s each on 4 vCPUs (AMD EPYC, Intel Xeon).", "ωB97X-D3(BJ) relaxations and vibrations, and single points in four functionals, in PySCF, 2 runs (10 to 13 atoms): 770 to 1,368 s each on 8 vCPUs (AMD EPYC).", "ωB97X-D3(BJ) relaxations and vibrations, and single points in four functionals, in PySCF (3 atoms): 13 s on 4 vCPUs (AMD EPYC).", "search for a reaction's path, with the learned potential OrbMol-v2, 2 runs (13 atoms): 257 to 500 s each on 16 vCPUs (AMD EPYC).", "ωB97X-D3(BJ) saddle search and vibrations, and single points in four functionals, in PySCF, 2 runs (13 atoms): 3,239 to 3,976 s each on 8 vCPUs (AMD EPYC).", "ωB97X-D3(BJ) relaxation of a complex, its vibrations, and single points in four functionals, in PySCF, 2 runs (13 atoms): 1,221 to 1,290 s each on 8 vCPUs (AMD EPYC).", "CCSD(T) in a triple-zeta basis, and MP2 in that and a quadruple-zeta one, in PySCF, 3 runs (13 atoms): 3,326 to 5,031 s each on 32 vCPUs (AMD EPYC).", "CCSD(T) in a triple-zeta basis, and MP2 in that and a quadruple-zeta one, in PySCF (10 atoms): 1,965 s on 16 vCPUs (AMD EPYC).", "CCSD(T) in a triple-zeta basis, and MP2 in that and a quadruple-zeta one, in PySCF (3 atoms): 7 s on 4 vCPUs (AMD EPYC)."]}